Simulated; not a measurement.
{"material": "F-43m CdTe(111)B on P-3m1 TiS₂(0001)", "family": "junctions of semiconductors and insulators", "design": {"substrate": "TiS2", "film": "CdTe", "fit": 1}, "method": "One abrupt interface between two stoichiometric slabs in vacuum, at 0 K, with the film strained to the substrate. Indices are on the axes of each space group's standard setting. Each crystal was relaxed beforehand in r²SCAN+rVV10 in VASP. The learned potential PET-MAD ranked its faces and endings, and with D3 chose the arrangement, and but for magnetic metals and some other magnets set the film's thinning and inner displacements and each slab's far face, which DFT holds as they are. r²SCAN+rVV10 in our DFT code (PAW, 480 eV, dipole correction) relaxed up to 6 Å on each side of the interface, and the same atoms of each slab alone, for up to three pairs of endings. The values are those of the pair with the highest work of separation less the cost of its two cuts, which is the potential's less what the bare slabs gain in DFT. Band edges are those of the unstrained bulk crystals in HSE06, plus any spin–orbit shift from r²SCAN in VASP, lined up by the atoms' potentials in each slab's middle, and followed to the interface along any field there.", "check_against_measurements": {"summary": "The valence offsets were compared with published measurements on 103 pairs, whatever face was measured, and the conduction offsets on 40, many of them derived from measured gaps. They were 0.91 and 0.93 eV off (root mean square). Half of the valence offsets were within 0.38 eV, but 19 missed by over 1 eV, and the worst by 3.9 eV. Sorted afterwards, those with a face that is said to be made neutral by a partly filled plane, or with a warning of a field, did no better than predicting no change, and those with a gap of over 6 eV were about 1.2 eV off. The work and the dipole are unchecked. About a fifth of the library was added after this comparison: most of its magnets, ordered alloys and semimetals, every crystal of over 24 atoms, and those with Pr, Nd or a noble gas.", "properties": {"valence offset": {"bar": "missed, with a mean error in a change of 0.92 eV, against a bar of 0.35 and 1.76 for predicting no change", "least_change_taken_as_resolved": "0.95 eV"}, "conduction offset": {"bar": "missed, with a mean error in a change of 0.70 eV, against a bar of 0.35 and 1.42 for predicting no change", "least_change_taken_as_resolved": "0.95 eV"}}}, "known_limit": "Our DFT code often warns that a k-mesh, which is shifted off Γ, lacks the crystal's symmetry. For 107 bulk crystals with that warning, the HSE06 gaps were within 0.1 eV of VASP's. Its effect on the slabs is untested.", "warnings": ["Nothing tests how far the two crystals would react in time, or whether this interface could be grown. Other faces, endings or oxygen contents can give very different values."], "caution": "Some of these results are doubtful; see the notes after them.", "substrate": {"formula": "TiS2", "space_group": "P-3m1", "lattice_lengths_A": [3.412, 3.412, 5.724], "face": "(0001)", "cells_in_the_ending": 1, "outer_planes_before_relaxing": "S, Ti at 1.4 Å, S at 2.8 Å", "on_the_relaxed_bare_face": "each element's outermost atom lies at a depth of 0.0 Å for S and 1.4 Å for Ti", "hse06_gap_eV": 0.61, "r2scan_rvv10_gap_without_spin_orbit_coupling_eV": 0.12, "spin_orbit_coupling_included": false, "bare_ionisation_energy_eV": 6.28, "bare_electron_affinity_eV": 5.67}, "film": {"formula": "CdTe", "space_group": "F-43m", "lattice_lengths_A": [6.527, 6.527, 6.527], "face": "(111)B", "cells_in_the_ending": 4, "outer_planes_before_relaxing": "Cd, Te₄ at 2.8 Å", "on_the_relaxed_bare_face": "each element's outermost atom lies at a depth of 0.0 Å for Cd and 0.7 Å for Te", "note": "The lattice lengths are the unstrained crystal's, and the bare levels the strained film's.", "hse06_gap_eV": 1.29, "r2scan_rvv10_gap_without_spin_orbit_coupling_eV": 1.17, "spin_orbit_coupling_included": true, "bare_ionisation_energy_eV": 5.3, "bare_electron_affinity_eV": 4.01}, "fit": "4 cells of CdTe(111)B on 7 of TiS₂(0001), with [10-1] along [5-4-10], in 70.6 Å² and 132 atoms; the film is strained by −2.2% and −2.2% in the plane and +1.9% along its normal", "values": {"valence_offset_eV": 0.31, "conduction_offset_eV": 0.99, "work_of_separation_J_per_m2": 0.35, "shortest_distance_across_A": 2.61, "interface_dipole_eV": -0.67, "alignment": "staggered (type II), with the lower conduction edge in TiS₂ and the higher valence edge in CdTe"}, "standard_errors": {"valence_offset_eV": 0.2, "conduction_offset_eV": 0.2, "interface_dipole_eV": 0.2}, "definitions": {"valence_offset_eV": "The film's valence edge less the substrate's.", "conduction_offset_eV": "The film's conduction edge less the substrate's.", "work_of_separation_J_per_m2": "The energy to part the interface into two relaxed slabs, with the film still strained.", "shortest_distance_across_A": "The shortest distance between an atom of the substrate and one of the film.", "interface_dipole_eV": "How far joining raises the film's levels against the substrate's, from where a common vacuum level puts them.", "standard_errors": "Rough allowances for tied endings, a field in a slab, charge in r²SCAN's bands or a semimetal's gap on the k-mesh. They aren't statistical, and leave out the method's own error."}, "search": ["the learned potential PET-MAD, with D3's dispersion, relaxed 32 placings of 2 pairs of endings, and has a work of separation of 0.51 J/m² for this one", "TiS₂ ends, before relaxing and in one cell of its face, in S, Ti at 1.4 Å, S at 2.8 Å", "CdTe(111)B is made neutral by a partly filled outer plane, and ends, before relaxing and in 4 cells of its face, in Cd, Te₄ at 2.8 Å"], "other_endings": ["in the same DFT with CdTe ending in Te₃, Cd₄ at 0.9 Å, which ranks 0.26 J/m² behind: valence offset −0.04 eV, conduction offset +0.64 eV, dipole −0.36 eV and work of separation 0.21 J/m², with a bare ionisation energy of 5.96 eV for CdTe and Te–S nearest across (its joined cell's furthest atom, of Cd, moved 0.57 Å)"], "bonding": "shortest distance across 2.61 Å (Cd–S, the film's atom first); contacts within 1.17 times their covalent radii and 0.7 Å of both atoms' shortest: Cd–S 4.3 per nm² at 2.61–2.63 Å, Cd–Ti 1.4 per nm² at 3.27 Å", "structure": {"cell_A": [[-1.706, 8.865, 0.0], [-6.824, -5.91, 0.0], [0.0, 0.0, 56.0]], "symbols": "S Ti S S Ti S S Ti S S Ti S S Ti S S Ti S S Ti S S Ti S S Ti S S Ti S S Ti S S Ti S S Ti S S Ti S S Ti S S Ti S S Ti S S Ti S S Ti S S Ti S S Ti S S Ti S S Ti S S Ti S S Ti S S Ti S S Ti S S Ti S Cd Cd Cd Te Te Te Te Cd Cd Cd Cd Te Te Te Te Cd Cd Cd Cd Te Te Te Te Cd Cd Cd Cd Te Te Te Te Cd Cd Cd Cd Te Te Te Te Cd Cd Cd Cd Te Te Te Te Cd", "substrate_atoms": 84, "positions_from_the_learned_potential_A": [[-3.41, -1.98, 6.57], [-5.12, -2.97, 7.98], [-5.12, -0.99, 9.39], [-3.41, -1.97, 12.3], [-5.12, -2.96, 13.7], [-5.12, -0.98, 15.11], [-3.41, -1.97, 18.02], [-5.12, -2.96, 19.43], [-5.12, -0.98, 20.83], [-3.41, -1.99, 23.76], [-5.15, -2.95, 25.16], [-5.13, -0.99, 26.57], [-5.12, 0.98, 6.57], [-6.83, -0.01, 7.98], [-6.83, 1.97, 9.39], [-5.12, 0.98, 12.3], [-6.82, -0.0, 13.7], [-6.82, 1.97, 15.11], [-5.12, 0.98, 18.02], [-6.82, -0.0, 19.43], [-6.82, 1.97, 20.83], [-5.12, 0.97, 23.73], [-6.82, -0.03, 25.16], [-6.86, 1.96, 26.57], [-1.71, 0.98, 6.57], [-3.42, -0.01, 7.98], [-3.41, 1.97, 9.39], [-1.71, 0.98, 12.3], [-3.41, -0.0, 13.7], [-3.41, 1.97, 15.11], [-1.71, 0.98, 18.02], [-3.41, -0.0, 19.43], [-3.41, 1.97, 20.83], [-1.73, 0.99, 23.76], [-3.43, -0.07, 25.15], [-3.39, 1.95, 26.57], [-3.41, 3.93, 6.57], [-5.12, 2.94, 7.98], [-5.12, 4.92, 9.39], [-3.41, 3.94, 12.3], [-5.12, 2.96, 13.7], [-5.12, 4.93, 15.11], [-3.41, 3.94, 18.02], [-5.12, 2.96, 19.43], [-5.12, 4.93, 20.83], [-3.41, 3.95, 23.74], [-5.12, 2.95, 25.04], [-5.11, 4.96, 26.58], [-6.83, 3.93, 6.57], [-1.71, 8.85, 7.98], [-6.83, -3.94, 9.39], [-6.82, 3.94, 12.3], [0.0, 0.0, 13.7], [-6.82, -3.94, 15.11], [-6.82, 3.94, 18.02], [0.0, 0.0, 19.43], [-6.82, -3.94, 20.83], [-6.84, 3.94, 23.74], [-0.06, 0.04, 25.16], [-6.83, -3.93, 26.57], [-6.83, -1.98, 6.57], [-1.71, 2.94, 7.98], [-1.71, 4.92, 9.39], [-6.82, -1.97, 12.3], [-1.71, 2.96, 13.7], [-1.71, 4.93, 15.11], [-6.82, -1.97, 18.02], [-1.71, 2.96, 19.43], [-1.71, 4.93, 20.83], [-6.82, -1.97, 23.73], [-1.69, 2.98, 25.14], [-1.7, 4.92, 26.57], [-1.71, 6.89, 6.57], [-3.42, 5.9, 7.98], [-1.71, -0.99, 9.39], [-1.71, 6.9, 12.3], [-3.41, 5.91, 13.7], [-1.71, -0.98, 15.11], [-1.71, 6.9, 18.02], [-3.41, 5.91, 19.43], [-1.71, -0.98, 20.83], [-1.69, 6.91, 23.76], [-3.34, 5.94, 25.16], [-1.71, -0.99, 26.6], [-1.69, 5.72, 49.43], [-4.62, -1.54, 49.43], [-0.91, 1.68, 49.43], [-1.84, -1.0, 49.38], [-5.99, 0.81, 49.4], [-3.04, 3.36, 49.4], [-5.02, -4.22, 49.4], [-1.83, -1.01, 46.54], [-6.09, 0.48, 46.58], [-2.7, 3.42, 46.58], [-5.23, -3.97, 46.58], [-3.54, 0.96, 45.53], [-7.8, 2.44, 45.53], [-4.39, 5.4, 45.53], [-6.95, -1.99, 45.53], [-3.54, 0.96, 42.72], [-7.8, 2.44, 42.72], [-4.39, 5.39, 42.72], [-6.95, -1.99, 42.72], [-5.25, 2.93, 41.69], [-0.98, 1.46, 41.69], [-4.39, -1.5, 41.69], [-1.83, 5.89, 41.69], [-5.24, 2.93, 38.87], [-0.98, 1.45, 38.87], [-4.39, -1.5, 38.87], [-1.83, 5.89, 38.87], [-5.25, -3.96, 37.85], [-2.69, 3.43, 37.85], [-6.1, 0.47, 37.85], [-1.83, -1.01, 37.85], [-5.24, -3.96, 35.03], [-2.69, 3.42, 35.03], [-6.1, 0.47, 35.03], [-1.83, -1.01, 35.03], [-6.95, -1.99, 34.01], [-4.39, 5.41, 34.05], [-7.82, 2.44, 34.04], [-3.53, 0.95, 34.05], [-6.95, -1.99, 31.13], [-4.29, 5.62, 31.19], [-8.05, 2.43, 31.16], [-3.4, 0.77, 31.19], [-1.8, 5.89, 30.01], [-4.41, -1.53, 30.02], [-1.0, 1.5, 30.01], [-5.24, 2.94, 30.83], [-5.1, 2.95, 28.22]], "relaxed_positions_A": [[-3.41, -1.98, 6.57], [-5.12, -2.97, 7.98], [-5.12, -0.99, 9.39], [-3.41, -1.97, 12.3], [-5.12, -2.96, 13.7], [-5.12, -0.98, 15.11], [-3.41, -1.97, 18.02], [-5.12, -2.96, 19.43], [-5.12, -0.98, 20.83], [-3.41, -1.99, 23.76], [-5.15, -2.95, 25.16], [-5.11, -1.0, 26.57], [-5.12, 0.98, 6.57], [-6.83, -0.01, 7.98], [-6.83, 1.97, 9.39], [-5.12, 0.98, 12.3], [-6.82, 0.0, 13.7], [-6.82, 1.97, 15.11], [-5.12, 0.98, 18.02], [-6.82, 0.0, 19.43], [-6.82, 1.97, 20.83], [-5.12, 0.97, 23.73], [-6.82, -0.04, 25.16], [-6.83, 1.96, 26.56], [-1.71, 0.98, 6.57], [-3.42, -0.01, 7.98], [-3.41, 1.97, 9.39], [-1.71, 0.98, 12.3], [-3.41, 0.0, 13.7], [-3.41, 1.97, 15.11], [-1.71, 0.98, 18.02], [-3.41, 0.0, 19.43], [-3.41, 1.97, 20.83], [-1.72, 1.0, 23.76], [-3.42, -0.07, 25.15], [-3.4, 1.96, 26.56], [-3.41, 3.93, 6.57], [-5.12, 2.94, 7.98], [-5.12, 4.92, 9.39], [-3.41, 3.94, 12.3], [-5.12, 2.96, 13.7], [-5.12, 4.93, 15.11], [-3.41, 3.94, 18.02], [-5.12, 2.96, 19.43], [-5.12, 4.93, 20.83], [-3.4, 3.95, 23.73], [-5.12, 2.95, 25.0], [-5.11, 4.93, 26.56], [-6.83, 3.93, 6.57], [-1.71, 8.85, 7.98], [-6.83, -3.94, 9.39], [-6.82, 3.94, 12.3], [0.0, 0.0, 13.7], [-6.82, -3.94, 15.11], [-6.82, 3.94, 18.02], [0.0, 0.0, 19.43], [-6.82, -3.94, 20.83], [-6.84, 3.95, 23.73], [-0.05, 0.03, 25.15], [-6.82, -3.95, 26.57], [-6.83, -1.98, 6.57], [-1.71, 2.94, 7.98], [-1.71, 4.92, 9.39], [-6.82, -1.97, 12.3], [-1.71, 2.96, 13.7], [-1.71, 4.93, 15.11], [-6.82, -1.97, 18.02], [-1.71, 2.96, 19.43], [-1.71, 4.93, 20.83], [-6.83, -1.97, 23.74], [-1.68, 2.98, 25.16], [-1.7, 4.92, 26.57], [-1.71, 6.89, 6.57], [-3.42, 5.9, 7.98], [-1.71, -0.99, 9.39], [-1.71, 6.9, 12.3], [-3.41, 5.91, 13.7], [-1.71, -0.98, 15.11], [-1.71, 6.9, 18.02], [-3.41, 5.91, 19.43], [-1.71, -0.98, 20.83], [-1.69, 6.91, 23.76], [-3.35, 5.93, 25.15], [-1.7, -0.99, 26.58], [-1.68, 5.73, 49.49], [-4.62, -1.52, 49.49], [-0.91, 1.7, 49.49], [-1.83, -0.98, 49.44], [-5.98, 0.83, 49.46], [-3.04, 3.38, 49.46], [-5.01, -4.21, 49.46], [-1.82, -0.99, 46.6], [-6.08, 0.5, 46.64], [-2.69, 3.44, 46.64], [-5.23, -3.96, 46.64], [-3.53, 0.98, 45.6], [-7.8, 2.46, 45.6], [-4.38, 5.41, 45.6], [-6.94, -1.98, 45.6], [-3.53, 0.98, 42.78], [-7.8, 2.46, 42.78], [-4.38, 5.41, 42.78], [-6.94, -1.98, 42.78], [-5.24, 2.95, 41.75], [-0.97, 1.47, 41.75], [-4.38, -1.48, 41.75], [-1.82, 5.9, 41.75], [-5.24, 2.95, 38.94], [-0.97, 1.47, 38.94], [-4.38, -1.48, 38.94], [-1.82, 5.9, 38.94], [-5.24, -3.95, 37.91], [-2.68, 3.44, 37.91], [-6.09, 0.49, 37.91], [-1.82, -0.99, 37.91], [-5.24, -3.95, 35.1], [-2.68, 3.44, 35.1], [-6.09, 0.49, 35.1], [-1.82, -0.99, 35.1], [-6.94, -1.97, 34.04], [-4.37, 5.44, 34.1], [-7.81, 2.46, 34.07], [-3.52, 0.97, 34.09], [-6.97, -2.02, 31.19], [-4.29, 5.61, 31.26], [-8.08, 2.42, 31.22], [-3.39, 0.74, 31.25], [-1.8, 5.88, 30.02], [-4.41, -1.53, 30.03], [-1.01, 1.5, 30.01], [-5.25, 2.93, 30.9], [-5.1, 2.96, 28.27]], "largest_force_eV_per_A": 0.014}, "notes_on_the_results": {"warnings": ["CdTe's bare levels, and so the dipole, are those of its partly filled plane, and may be far from a real surface's. So may the line-up, where the crystals hardly bond.", "In r²SCAN's narrower gaps the two crystals' bands overlap, so charge that passes between them may make the offsets too small.", "Alone, the slab of CdTe has rearranged, moving an atom of Cd by 3.0 Å. Its bare levels are that slab's, and the work is measured against it."]}, "run_times": ["structure search with the learned potential PET-MAD and D3 (132 atoms): 262 s on 16 vCPUs (AMD EPYC).", "r²SCAN+rVV10 potentials and edges of a bulk crystal in our DFT code, 2 runs (2 to 3 atoms): 4 to 9 s each on 16 vCPUs (AMD EPYC, Intel Xeon).", "HSE06 band edges of a bulk crystal in our DFT code, 2 runs (2 to 3 atoms): 9 to 12 s each on 16 vCPUs (AMD EPYC, Intel Xeon).", "r²SCAN+rVV10 relaxation of a slab in our DFT code, 5 runs (48 to 132 atoms): 25 to 378 s each on 16 vCPUs (AMD EPYC).", "r²SCAN+rVV10 single point of a slab in our DFT code, 5 runs (48 to 132 atoms): 56 to 569 s each on 16 vCPUs (AMD EPYC, Intel Xeon)."]}